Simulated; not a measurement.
{"formula": "InAl2B28", "space_group": "P1", "property": "plasma frequency and Fermi velocity", "method": {"name": "r²SCAN", "program": "The DFT code and BoltzTraP2 26.3.1", "known_error": "In our tests on 28 metals, its plasma frequencies missed the measured ones by 13% in the median and were mostly too high, most of all in the magnets Fe and FeSn, at 1.7 and 2.6 times the measured."}, "notes": ["BoltzTraP2 interpolated the bands from 1784 irreducible k-points. The sums over the Fermi surface are at 300 K, without spin–orbit coupling. The plasma frequency is Drude's, unscreened. All electrons are taken to have one mean free path λ, which isn't calculated. Correlations that make electrons heavier are left out."], "structure": {"cell": {"a": 7.203, "b": 7.225, "c": 10.982, "alpha": 102.82, "beta": 101.19, "gamma": 111.35}, "sites": [["In", "1a", -0.0013, -0.006, -0.0028], ["In", "1a", 0.2043, 0.4801, 0.2728], ["Al", "1a", 0.5581, 0.1809, 0.6183], ["Al", "1a", 0.582, 0.4682, 0.8856], ["Al", "1a", 0.6125, 0.7595, 0.1487], ["Al", "1a", 0.9376, 0.5206, 0.5781], ["B", "1a", 0.1923, 0.25, 0.433], ["B", "1a", 0.194, 0.5948, 0.7739], ["B", "1a", 0.1925, 0.0937, 0.274], ["B", "1a", 0.1956, 0.7522, 0.9312], ["B", "1a", 0.2139, 0.1076, 0.5481], ["B", "1a", 0.2155, 0.3562, 0.7977], ["B", "1a", 0.2172, 0.6083, 0.0472], ["B", "1a", 0.2223, 0.8642, 0.299], ["B", "1a", 0.23, 0.3664, 0.9651], ["B", "1a", 0.2355, 0.8709, 0.4667], ["B", "1a", 0.3482, 0.6053, 0.9265], ["B", "1a", 0.3526, 0.1111, 0.4241], ["B", "1a", 0.3624, 0.2737, 0.708], ["B", "1a", 0.3626, 0.6733, 0.6777], ["B", "1a", 0.3667, 0.5182, 0.5238], ["B", "1a", 0.3635, 0.7775, 0.2087], ["B", "1a", 0.3697, 0.0158, 0.0238], ["B", "1a", 0.371, 0.1768, 0.1834], ["B", "1a", 0.3994, 0.2822, 0.0499], ["B", "1a", 0.4024, 0.7863, 0.5499], ["B", "1a", 0.5047, 0.0149, 0.179], ["B", "1a", 0.5061, 0.5133, 0.6769], ["B", "1a", 0.5546, 0.1848, 0.9674], ["B", "1a", 0.5582, 0.9361, 0.7193], ["B", "1a", 0.5583, 0.436, 0.2187], ["B", "1a", 0.564, 0.6933, 0.4705], ["B", "1a", 0.5624, 0.1729, 0.8075], ["B", "1a", 0.5671, 0.6742, 0.3112], ["B", "1a", 0.6186, 0.7804, 0.9589], ["B", "1a", 0.6228, 0.5216, 0.5492], ["B", "1a", 0.6224, 0.7661, 0.7973], ["B", "1a", 0.6263, 0.0199, 0.0499], ["B", "1a", 0.6277, 0.2836, 0.459], ["B", "1a", 0.6301, 0.2682, 0.3001], ["B", "1a", 0.679, 0.4395, 0.092], ["B", "1a", 0.6836, 0.9453, 0.5893], ["B", "1a", 0.7844, 0.1704, 0.2189], ["B", "1a", 0.7872, 0.6776, 0.7178], ["B", "1a", 0.8169, 0.2783, 0.085], ["B", "1a", 0.8206, 0.1857, 0.5561], ["B", "1a", 0.8186, 0.4379, 0.2442], ["B", "1a", 0.822, 0.6792, 0.0601], ["B", "1a", 0.8182, 0.9417, 0.7443], ["B", "1a", 0.8214, 0.7851, 0.5883], ["B", "1a", 0.8333, 0.3493, 0.8393], ["B", "1a", 0.8347, 0.849, 0.3457], ["B", "1a", 0.9512, 0.0866, 0.3031], ["B", "1a", 0.9566, 0.592, 0.8019], ["B", "1a", 0.9648, 0.098, 0.4694], ["B", "1a", 0.9677, 0.5943, 0.9684], ["B", "1a", 0.9678, 0.3475, 0.7208], ["B", "1a", 0.9702, 0.8477, 0.2231], ["B", "1a", 0.9898, 0.2055, 0.8338], ["B", "1a", 0.9903, 0.3639, 0.992], ["B", "1a", 0.9933, 0.7065, 0.3371], ["B", "1a", 0.9957, 0.8597, 0.495]], "relaxed_in": "r²SCAN", "starting_structure": "a guess, made by putting other elements into another crystal's structure, and relaxing or resizing it with learned potentials"}, "values": {"plasma_frequency_eV": 0.94, "rms_fermi_velocity_1e5_m_per_s": 2.23, "resistivity_times_mean_free_path_1e-16_ohm_m2": 139, "lowest_plasma_frequency_eV": 0.64, "highest_plasma_frequency_eV": 1.12, "resistivity_times_mean_free_path_along_best_axis_1e-16_ohm_m2": 104, "resistivity_times_mean_free_path_along_worst_axis_1e-16_ohm_m2": 247}, "ground_state": {"method": "r²SCAN", "program": "dft", "energy_above_hull_meV_per_atom": 9, "magnetic_order": "none"}, "notes_on_the_results": {"notes": ["The plasma frequency is 1.12 eV at 27° from the normal to the bc plane, 0.98 at 25° from [11−1] and 0.64 at 13° from [011], with a root mean square of 0.94. On their own k-mesh, these sums have 0.054 states per eV and atom at the Fermi level.", "The resistivity times λ is 104 × 10⁻¹⁶ Ω m² at 21° from [101], 125 at 11° from [110] and 247 at 12° from [011], with a harmonic mean of 139.", "The remaining notes are on the crystal's structure and ground state.", "The ground state's Fermi level lies about 0.5 eV above a gap of about 0.5 eV, with 2 electrons between them for every 62 atoms."]}, "run_times": {"this_property": ["r²SCAN single point with band energies, 8 runs (62 atoms, 120 k-points): from 85 s (bands at 99 k-points) to 5.2 min (bands at 892 k-points) on 16 vCPUs (AMD EPYC), summing to 27 min.", "BoltzTraP2, band interpolation and Boltzmann transport, 4 runs (62 atoms, 3 bands): from 6 s (677 irreducible k-points) to 11 s (1,784 irreducible k-points) on 4 vCPUs (AMD EPYC), summing to 37 s.", "Together these used 7.3 vCPU-hours."]}}